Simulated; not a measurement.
{"property": "energy of a planar fault", "host": "Cu3Au", "host_structure": "L1₂", "fault": "coherent twin boundary on (1 1 1)", "series": ["The coherent twin boundary on (1 1 1) in L1₂ crystals", "Planar faults in L1₂ Cu3Au"], "definition": "The energy is the excess over the perfect crystal, for each unit of the fault's area. The crystal is mirrored across the boundary.", "method": "r²SCAN, with plane waves and PAW, in a periodic cell of 64 atoms with no vacuum, and two boundaries in its 34 Å. The learned potential PET-MAD relaxed 4 shaken starts, and 4 in cells doubled in the plane. r²SCAN relaxed the ideal structure, the potential's lowest and a shake of the best, with the atoms and the cell's third vector free. No atom was added or removed. The plane waves faded out smoothly about a cutoff of 450 eV, with Gaussian smearing of 0.2 eV, and energies are taken to zero width. It was relaxed on 8×8×2 k-points, and its energy is on 15×15×3. The DFT code's search for lower electronic states ran on each final structure, on the coarser mesh, and included magnetic ones. PBEsol, RPBE and LDA repeated it as single points on r²SCAN's structures, at 360, 360 and 360 eV. The structures were scaled by 0.994 for PBEsol, 1.024 for RPBE and 0.983 for LDA, which brings the pure host to that functional's own volume. There is no spin–orbit coupling, and no vibration or temperature. Neighbours are listed out to 3.22 Å, or to 1.22 times the nearest one's distance if that is more.", "known_errors": "Boundaries of this sort haven't been checked against measurements. Cells half as long again moved 14 faults' energies by 1.2 mJ/m² (0.5%) on average, and at most by 9 (2.5%). A search with about three times the starts changed none of 19 boundaries drawn at random. A metal's expansion is an estimate, corrected by the finer mesh's stress and a guessed stiffness, and can differ by 0.05 Å from its relaxed structure's.", "fault_energy_mJ_per_m2": {"r2SCAN": 30.1, "PBEsol": 36.0, "RPBE": 25.9, "LDA": 39.5}, "agreement": "The methods agree on the sign. They span 13.6, or 41% of their mean size.", "at_the_fault_r2SCAN": {"energy_for_each_cell_of_the_plane_meV": 45.4, "area_of_that_cell_ang2": 24.15, "on_the_coarser_mesh_mJ_per_m2": 28.0, "expansion_along_the_normal_ang": 0.01, "nearest_inequivalent_atoms": [{"element": "Au", "height_ang": -4.32, "neighbours_ang": "12 Cu at 2.639", "bader_charge_e": -0.58}, {"element": "Cu", "height_ang": -4.31, "neighbours_ang": "4 Cu at 2.636, 4 Au at 2.642, 4 Cu at 2.643", "bader_charge_e": 0.19}, {"element": "Cu", "height_ang": -2.16, "neighbours_ang": "2 Cu at 2.628, 4 Cu at 2.636, 4 Au at 2.641, 2 Cu at 2.644", "bader_charge_e": 0.2}, {"element": "Au", "height_ang": -2.15, "neighbours_ang": "9 Cu at 2.641, 3 Cu at 2.666", "bader_charge_e": -0.57}, {"element": "Cu", "height_ang": 0.0, "neighbours_ang": "2 Cu at 2.551, 4 Cu at 2.628, 2 Au at 2.641, 2 Au at 2.666, 2 Cu at 2.729", "bader_charge_e": 0.18}, {"element": "Au", "height_ang": 0.0, "neighbours_ang": "12 Cu at 2.642", "bader_charge_e": -0.57}]}, "starts_on_the_coarser_mesh_r2SCAN": [{"start": "the ideal structure", "atoms": 64, "energy_mJ_per_m2": 28.0, "sideways_move_from_the_ideal_ang": 0.0, "ended": "as the one given"}, {"start": "the potential's lowest", "atoms": 64, "energy_mJ_per_m2": 28.0, "sideways_move_from_the_ideal_ang": 0.0}, {"start": "a shake of the best", "atoms": 64, "energy_mJ_per_m2": 28.0, "sideways_move_from_the_ideal_ang": 0.0}], "perfect_crystal_r2SCAN": {"space_group": "Pm-3m (221)", "unstrained_cell_to_which_the_indices_refer": {"a_ang": 3.734, "b_ang": 3.734, "c_ang": 3.734, "alpha": 90.0, "beta": 90.0, "gamma": 90.0}, "bulk_modulus_at_fixed_shape_and_sites_GPa": 161, "atoms": [{"element": "Cu", "neighbours_ang": "4 Au at 2.640, 8 Cu at 2.640", "bader_charge_e": 0.19}, {"element": "Au", "neighbours_ang": "12 Cu at 2.640", "bader_charge_e": -0.57}]}, "structure_r2SCAN": {"space_group": "P6_3/mmc (194)", "cell_ang": [[5.281, 0.0, 0.0], [2.64, 4.573, 0.0], [0.0, 0.0, 34.498]], "atoms_ang": ["Au 5.281 3.049 0.010", "Cu 1.320 0.762 0.010", "Cu 2.640 3.049 0.010", "Cu 3.960 0.762 0.010", "Au 2.640 1.524 2.167", "Cu 6.599 3.810 2.168", "Cu 5.281 1.526 2.168", "Cu 3.962 3.810 2.168", "Au 0.000 0.000 4.318", "Cu 3.959 2.286 4.326", "Cu 2.640 0.002 4.326", "Cu 1.322 2.286 4.326", "Au 5.281 3.049 6.485", "Cu 1.318 0.761 6.476", "Cu 2.640 3.051 6.476", "Cu 3.962 0.761 6.476", "Cu 3.916 3.837 8.635", "Cu 5.281 1.473 8.635", "Cu 6.645 3.837 8.635", "Au 2.640 1.524 8.635", "Cu 3.962 0.761 10.794", "Cu 2.640 3.051 10.794", "Cu 1.318 0.761 10.794", "Au 5.281 3.049 10.785", "Cu 1.322 2.286 12.944", "Cu 2.640 0.002 12.944", "Cu 3.959 2.286 12.944", "Au 0.000 0.000 12.951", "Cu 3.962 3.810 15.102", "Cu 5.281 1.526 15.102", "Cu 6.599 3.810 15.102", "Au 2.640 1.524 15.103", "Cu 3.960 0.762 17.259", "Cu 2.640 3.049 17.259", "Cu 1.320 0.762 17.259", "Au 5.281 3.049 17.259", "Cu 1.318 2.288 19.417", "Cu 2.640 -0.002 19.417", "Cu 3.962 2.288 19.417", "Au 0.000 0.000 19.416", "Cu 3.959 3.812 21.575", "Cu 5.281 1.523 21.575", "Cu 6.602 3.812 21.575", "Au 2.640 1.524 21.568", "Cu 3.959 0.763 23.725", "Cu 2.640 3.047 23.725", "Cu 1.322 0.763 23.725", "Au 5.281 3.049 23.734", "Cu 1.365 2.261 25.884", "Cu 2.640 0.051 25.884", "Cu 3.916 2.261 25.884", "Au 0.000 0.000 25.884", "Au 5.281 3.049 28.034", "Cu 1.322 0.763 28.043", "Cu 2.640 3.047 28.043", "Cu 3.959 0.763 28.043", "Au 2.640 1.524 30.200", "Cu 6.602 3.812 30.193", "Cu 5.281 1.523 30.193", "Cu 3.959 3.812 30.193", "Au 0.000 0.000 32.352", "Cu 3.962 2.288 32.351", "Cu 2.640 -0.002 32.351", "Cu 1.318 2.288 32.351"]}, "run_times": ["r²SCAN relaxation of the perfect crystal, in the DFT code (4 atoms): 24 s on 8 vCPUs (AMD EPYC).", "a search of a boundary's structures on the learned potential PET-MAD (64 atoms): 56 s on 16 vCPUs (Intel Xeon).", "r²SCAN relaxation of a fault, with single points of it and of the perfect crystal, in the DFT code (64 atoms): 2,063 s on 16 vCPUs (Intel Xeon).", "PBEsol search for the perfect crystal's volume, in the DFT code (4 atoms): 5 s on 8 vCPUs (AMD EPYC).", "PBEsol single points on r²SCAN's structures, in the DFT code (64 atoms): 1,416 s on 16 vCPUs (Intel Xeon Platinum 8375C).", "RPBE search for the perfect crystal's volume, in the DFT code (4 atoms): 9 s on 8 vCPUs (AMD EPYC).", "RPBE single points on r²SCAN's structures, in the DFT code (64 atoms): 807 s on 16 vCPUs (Intel Xeon 6975P-C).", "LDA search for the perfect crystal's volume, in the DFT code (4 atoms): 6 s on 8 vCPUs (AMD EPYC).", "LDA single points on r²SCAN's structures, in the DFT code (64 atoms): 2,125 s on 16 vCPUs (Intel Xeon 6975P-C)."]}